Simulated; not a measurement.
{"material": "Pm-3m ScPd₃(110) on Fd-3m Ag₂MoO₄(110)", "family": "metals on semiconductors and insulators", "design": {"substrate": "Ag2MoO4", "film": "ScPd3", "fit": 1}, "method": "One abrupt interface between two stoichiometric slabs in vacuum, at 0 K, with the film strained to the substrate. Indices are on the axes of each space group's standard setting. Each crystal was relaxed beforehand in r²SCAN+rVV10 in VASP. The learned potential PET-MAD ranked its faces and endings, and with D3 chose the arrangement, and but for magnetic metals and some other magnets set the film's thinning and inner displacements and each slab's far face, which DFT holds as they are. r²SCAN+rVV10 in our DFT code (PAW, 480 eV, dipole correction) relaxed up to 6 Å on each side of the interface, and the same atoms of each slab alone, for up to three pairs of endings. The values are those of the pair with the highest work of separation less the cost of its two cuts, which is the potential's less what the bare slabs gain in DFT. Band edges are those of the unstrained bulk crystals in HSE06, plus any spin–orbit shift from r²SCAN in VASP, lined up by the atoms' potentials in each slab's middle, and followed to the interface along any field there.", "check_against_measurements": {"summary": "The barriers were compared with published measurements on 249 pairs, whatever face was measured and with a pair's two barriers related by its measured gap, and were 0.45 eV off for electrons and 0.53 for holes (root mean square), with the largest misses on wide gaps. Their differences between two substrates under one metal beat predicting none, though for electrons only narrowly without the gaps of over 5 eV, but those between two metals on one substrate didn't: they were 0.44 eV off against 0.38, though 70% of those measured at 0.2 eV or more had the right sign. The works were compared with those of 62 pairs, mostly from liquid drops on ceramics or glass and then raised by 28% (the median by which the solid metals' calculated surface energies exceed their liquids' measured surface tensions), and were 0.76 J/m² too high on average, most of all on nitrides, SiC and diamond, and their differences were worse than predicting none (1.04 against 0.54 J/m²). The dipole is unchecked. Where two metals' barriers were calculated to differ by 0.65 eV or more, the measured difference was typically a third of that, so a ranking of metals is the calculation's, and may not hold in real contacts. The 25 electron barriers that were calculated at 0.6 eV or less, with 1.5 eV or more for holes, were 0.5 eV too low on average. About a fifth of the library was added after this comparison: most of its magnets, ordered alloys and semimetals, every crystal of over 24 atoms, and those with Pr, Nd or a noble gas. Eleven electron barriers with those metals, seven of them Cr's, were then 0.77 eV off, or 0.43 without Cr on BN, which was 2.2 eV too low. Three more were stopped unfinished.", "properties": {"electron barrier": {"bar": "missed, with an error in a change of substrate of 0.63 eV, against a bar of 0.40 and 1.31 for predicting no change", "least_change_taken_as_resolved": "0.65 eV"}, "hole barrier": {"bar": "missed, with an error in a change of substrate of 0.80 eV, against a bar of 0.40 and 1.71 for predicting no change", "least_change_taken_as_resolved": "0.8 eV"}}, "failed": {"a barrier's change between two metals on one substrate": "an error of 0.44 eV, against a bar of 0.40 and 0.38 for predicting no change", "work of separation": "an error in a change of 1.04 J/m², against a bar of 0.45 and 0.54 for predicting no change"}}, "known_limit": "Against measurements of liquid metals on crystals with a gap, this method's works of separation did worse than predicting no change. They are those of ideal, clean faces, and can be many times the measured ones, above all on diamond, SiC and nitrides. Our DFT code often warns that a k-mesh, which is shifted off Γ, lacks the crystal's symmetry. For 107 bulk crystals with that warning, the HSE06 gaps were within 0.1 eV of VASP's. Its effect on the slabs is untested.", "warnings": ["Nothing tests how far the two crystals would react in time, or whether this interface could be grown. Other faces, endings or oxygen contents can give very different values."], "caution": "Some of these results are doubtful; see the notes after them.", "substrate": {"formula": "Ag2MoO4", "space_group": "Fd-3m", "lattice_lengths_A": [9.24, 9.24, 9.24], "face": "(110)", "cells_in_the_ending": 1, "outer_planes_before_relaxing": "AgO₂, Ag₂Mo₂O₄ at 1.6 Å (the cut goes through a plane of Ag₂O₄, and leaves it partly filled, with AgO₂)", "on_the_relaxed_bare_face": "each element's outermost atom lies at a depth of 0.0 Å for O, 0.3 Å for Ag and 1.2 Å for Mo", "hse06_gap_eV": 3.5, "r2scan_rvv10_gap_without_spin_orbit_coupling_eV": 2.34, "spin_orbit_coupling_included": true, "bare_ionisation_energy_eV": 7.01, "bare_electron_affinity_eV": 3.51}, "film": {"formula": "ScPd3", "space_group": "Pm-3m", "lattice_lengths_A": [3.966, 3.966, 3.966], "face": "(110)", "cells_in_the_ending": 1, "outer_planes_before_relaxing": "ScPd, Pd₂ at 1.4 Å, ScPd at 2.8 Å", "on_the_relaxed_bare_face": "each element's outermost atom lies at a depth of 0.0 Å for Pd and 0.2 Å for Sc", "note": "The lattice lengths are the unstrained crystal's, and the bare levels the strained film's.", "bare_work_function_eV": 3.72}, "fit": "3 cells of ScPd₃(110) on 1 of Ag₂MoO₄(110), with [1-11] along [1-10], in 60.4 Å² and 144 atoms; the film is strained by −4.9% and −4.9% in the plane and +5.4% along its normal", "values": {"electron_barrier_eV": 1.44, "hole_barrier_eV": 2.06, "work_of_separation_J_per_m2": 2.57, "shortest_distance_across_A": 2.01, "interface_dipole_eV": -1.22}, "standard_errors": {}, "definitions": {"electron_barrier_eV": "The substrate's conduction edge less the Fermi level.", "hole_barrier_eV": "The Fermi level less the substrate's valence edge.", "work_of_separation_J_per_m2": "The energy to part the interface into two relaxed slabs, with the film still strained.", "shortest_distance_across_A": "The shortest distance between an atom of the substrate and one of the film.", "interface_dipole_eV": "How far joining raises the film's levels against the substrate's, from where a common vacuum level puts them."}, "search": ["the learned potential PET-MAD, with D3's dispersion, relaxed 32 placings of 3 pairs of endings, and has a work of separation of 2.71 J/m² for this one", "Ag₂MoO₄ ends, before relaxing and in one cell of its face, in AgO₂, Ag₂Mo₂O₄ at 1.6 Å (the cut goes through a plane of Ag₂O₄, and leaves it partly filled, with AgO₂)", "ScPd₃ ends, before relaxing and in one cell of its face, in ScPd, Pd₂ at 1.4 Å, ScPd at 2.8 Å"], "other_endings": ["in the same DFT with ScPd₃ ending in Pd, ScPd at 1.4 Å, Pd₂ at 2.8 Å (the cut goes through a plane of Pd₂, and leaves it partly filled, with Pd), which ranks 0.56 J/m² behind: electron barrier 1.77 eV, hole barrier 1.72 eV, dipole −1.18 eV and work of separation 2.15 J/m², with a bare work function of 4.10 eV for ScPd₃ and Sc–O nearest across (its joined cell's furthest atom, of Ag, moved 2.16 Å; less sure, for a rearranged joined cell and the start of a reaction or of mixing)", "in the same DFT with ScPd₃ ending in Pd₂, ScPd at 1.4 Å, Pd₂ at 2.8 Å, which ranks 0.62 J/m² behind: electron barrier 2.20 eV, hole barrier 1.30 eV, dipole −1.16 eV and work of separation 1.95 J/m², with a bare work function of 4.55 eV for ScPd₃ and Sc–O nearest across (its joined cell's furthest atom, of Ag, moved 1.73 Å; less sure, for a rearranged joined cell)"], "bonding": "shortest distance across 2.01 Å (Sc–O, the film's atom first); contacts within 1.17 times their covalent radii and 0.7 Å of both atoms' shortest: Sc–O 9.9 per nm² at 2.01–2.10 Å, Pd–O 1.7 per nm² at 2.36 Å, Pd–Ag 11.6 per nm² at 2.69–2.92 Å, Pd–Mo 3.3 per nm² at 2.76–3.06 Å", "structure": {"cell_A": [[6.534, 0.0, 0.0], [0.0, 9.24, 0.0], [0.0, 0.0, 48.0]], "symbols": "Ag O O Ag Ag Mo Mo O O O O O O Ag Ag O O Ag Ag Mo Mo O O O O O O Ag Ag O O Ag Ag Mo Mo O O O O O O Ag Ag O O Ag Ag Mo Mo O O O O O O Ag Ag O O Ag Ag Mo Mo O O O O O O Ag Ag O O Ag Ag Mo Mo O O O O O O Ag Pd Pd Sc Pd Pd Pd Sc Pd Pd Pd Sc Pd Pd Pd Sc Pd Pd Pd Sc Pd Pd Pd Sc Pd Pd Pd Sc Pd Pd Pd Sc Pd Pd Pd Sc Pd Pd Pd Sc Pd Pd Pd Sc Pd Pd Pd Sc Pd Pd Pd Sc Pd Pd Pd Sc Pd Pd Pd Sc Pd", "substrate_atoms": 84, "positions_from_the_learned_potential_A": [[0.5, 8.7, 7.4], [3.54, 0.6, 7.07], [6.44, 1.49, 7.11], [4.96, 5.6, 8.59], [1.75, 5.44, 8.51], [3.47, 8.62, 8.25], [6.42, 2.38, 8.61], [1.38, 3.34, 8.74], [2.17, 7.41, 7.78], [4.99, 3.45, 8.64], [5.07, 7.75, 8.3], [6.35, 1.23, 9.99], [3.14, 0.17, 9.8], [3.24, 3.16, 10.2], [0.04, 8.08, 10.26], [0.1, 5.69, 10.43], [3.3, 6.02, 10.39], [1.7, 1.15, 11.68], [4.73, 1.18, 11.75], [0.03, 4.61, 11.83], [3.27, 6.99, 11.86], [4.72, 8.01, 11.9], [5.08, 3.62, 11.76], [1.79, 7.99, 11.9], [1.45, 3.54, 11.83], [3.27, 5.9, 13.27], [0.0, 5.65, 13.27], [0.0, 8.08, 13.45], [3.27, 3.46, 13.45], [3.27, 1.03, 13.63], [0.0, 1.28, 13.63], [4.9, 5.77, 15.08], [1.63, 5.77, 15.08], [3.27, 0.0, 15.08], [0.0, 2.31, 15.08], [1.45, 3.34, 15.08], [1.81, 8.21, 15.08], [5.08, 3.34, 15.08], [4.72, 8.21, 15.08], [0.0, 1.28, 16.53], [3.27, 1.03, 16.53], [3.27, 3.46, 16.71], [0.0, 8.08, 16.71], [0.0, 5.65, 16.89], [3.27, 5.9, 16.89], [1.63, 1.16, 18.35], [4.9, 1.16, 18.35], [0.0, 4.62, 18.35], [3.27, 6.93, 18.35], [4.72, 7.96, 18.35], [5.08, 3.59, 18.35], [1.81, 7.96, 18.35], [1.45, 3.59, 18.35], [3.27, 5.9, 19.8], [0.0, 5.65, 19.8], [0.0, 8.08, 19.98], [3.27, 3.46, 19.98], [3.27, 1.03, 20.16], [0.0, 1.28, 20.16], [4.77, 5.65, 21.61], [1.8, 5.8, 21.47], [3.23, 9.18, 21.58], [0.03, 2.34, 21.6], [1.38, 3.45, 21.45], [1.74, 8.21, 21.53], [5.06, 3.31, 21.78], [4.63, 8.08, 21.57], [0.25, 1.42, 23.12], [3.23, 0.88, 23.07], [4.23, 2.69, 23.99], [6.48, 8.42, 23.12], [0.07, 6.05, 23.13], [2.75, 7.04, 24.05], [1.62, 1.51, 25.03], [5.5, 1.58, 26.24], [0.81, 5.16, 24.47], [3.72, 7.38, 25.44], [5.07, 8.4, 25.02], [6.21, 3.88, 25.0], [2.48, 8.45, 26.42], [2.3, 4.37, 24.06], [4.44, 5.76, 25.9], [0.71, 6.02, 26.12], [3.19, 3.32, 26.42], [1.09, 0.22, 40.93], [5.44, 1.77, 40.93], [3.27, 0.99, 39.53], [5.45, 8.7, 39.48], [5.44, 1.77, 38.03], [1.09, 0.23, 38.02], [5.45, 8.69, 36.59], [3.27, 1.0, 36.57], [1.09, 0.22, 35.12], [5.45, 1.76, 35.12], [3.27, 0.99, 33.64], [5.45, 8.69, 33.64], [5.46, 1.78, 32.18], [1.1, 0.23, 32.2], [5.45, 8.72, 30.74], [3.29, 1.01, 30.71], [1.09, 0.24, 29.33], [5.42, 1.82, 29.17], [3.08, 0.79, 27.69], [5.47, 8.68, 27.92], [3.27, 3.3, 40.93], [1.08, 4.85, 40.93], [5.45, 4.07, 39.53], [1.09, 2.54, 39.48], [1.09, 4.85, 38.03], [3.27, 3.31, 38.02], [1.09, 2.53, 36.59], [5.45, 4.08, 36.57], [3.27, 3.3, 35.12], [1.09, 4.84, 35.12], [5.45, 4.07, 33.64], [1.09, 2.53, 33.64], [1.08, 4.84, 32.19], [3.27, 3.3, 32.18], [1.1, 2.56, 30.7], [5.44, 4.07, 30.68], [3.26, 3.28, 29.22], [1.08, 4.83, 29.19], [5.83, 4.62, 26.99], [1.03, 2.5, 27.75], [5.45, 6.38, 40.93], [3.26, 7.93, 40.93], [1.09, 7.15, 39.53], [3.27, 5.62, 39.48], [3.27, 7.93, 38.03], [5.45, 6.39, 38.02], [3.27, 5.61, 36.59], [1.09, 7.16, 36.57], [5.45, 6.38, 35.12], [3.27, 7.92, 35.12], [1.09, 7.15, 33.64], [3.27, 5.61, 33.64], [3.26, 7.92, 32.21], [5.44, 6.38, 32.18], [3.25, 5.58, 30.74], [1.09, 7.14, 30.72], [5.49, 6.36, 29.26], [3.29, 7.9, 29.36], [1.19, 7.3, 27.66], [3.31, 5.62, 27.88]], "relaxed_positions_A": [[0.5, 8.7, 7.4], [3.54, 0.6, 7.07], [6.44, 1.49, 7.11], [4.96, 5.6, 8.59], [1.75, 5.44, 8.51], [3.47, 8.62, 8.25], [6.42, 2.38, 8.61], [1.38, 3.34, 8.74], [2.17, 7.41, 7.78], [4.99, 3.45, 8.64], [5.07, 7.75, 8.3], [6.35, 1.23, 9.99], [3.14, 0.17, 9.8], [3.24, 3.16, 10.2], [0.04, 8.08, 10.26], [0.1, 5.69, 10.43], [3.3, 6.02, 10.39], [1.7, 1.15, 11.68], [4.73, 1.18, 11.75], [0.03, 4.61, 11.83], [3.27, 6.99, 11.86], [4.72, 8.01, 11.9], [5.08, 3.62, 11.76], [1.79, 7.99, 11.9], [1.45, 3.54, 11.83], [3.27, 5.9, 13.27], [0.0, 5.65, 13.27], [0.0, 8.08, 13.45], [3.27, 3.46, 13.45], [3.27, 1.03, 13.63], [0.0, 1.28, 13.63], [4.9, 5.77, 15.08], [1.63, 5.77, 15.08], [3.27, 0.0, 15.08], [0.0, 2.31, 15.08], [1.45, 3.34, 15.08], [1.81, 8.21, 15.08], [5.08, 3.34, 15.08], [4.72, 8.21, 15.08], [0.0, 1.28, 16.53], [3.27, 1.03, 16.53], [3.27, 3.46, 16.71], [0.0, 8.08, 16.71], [0.0, 5.65, 16.89], [3.27, 5.9, 16.89], [1.63, 1.16, 18.35], [4.9, 1.16, 18.35], [0.0, 4.62, 18.35], [3.27, 6.93, 18.35], [4.72, 7.96, 18.35], [5.08, 3.59, 18.35], [1.81, 7.96, 18.35], [1.45, 3.59, 18.35], [3.27, 5.9, 19.8], [0.0, 5.65, 19.8], [0.0, 8.08, 19.98], [3.27, 3.46, 19.98], [3.27, 1.03, 20.16], [0.0, 1.28, 20.16], [4.79, 5.66, 21.64], [1.83, 5.77, 21.49], [3.23, 9.17, 21.58], [0.03, 2.32, 21.61], [1.4, 3.4, 21.44], [1.75, 8.2, 21.54], [5.07, 3.31, 21.74], [4.65, 8.08, 21.59], [0.23, 1.37, 23.11], [3.22, 0.86, 23.07], [4.15, 2.78, 23.91], [6.46, 8.39, 23.33], [0.08, 6.07, 23.05], [2.46, 6.99, 24.28], [1.65, 1.52, 25.01], [5.49, 1.72, 26.12], [1.07, 5.37, 24.36], [3.66, 7.32, 25.59], [5.01, 8.39, 25.25], [6.53, 4.02, 24.96], [2.41, 8.57, 26.45], [2.46, 4.44, 23.88], [4.43, 5.66, 25.72], [0.7, 6.16, 26.09], [3.23, 3.38, 26.37], [1.06, 0.27, 40.88], [5.41, 1.82, 40.88], [3.23, 1.04, 39.48], [5.41, 8.74, 39.43], [5.41, 1.81, 37.98], [1.06, 0.27, 37.97], [5.41, 8.74, 36.53], [3.24, 1.04, 36.52], [1.06, 0.27, 35.07], [5.41, 1.81, 35.07], [3.24, 1.04, 33.59], [5.41, 8.74, 33.59], [5.42, 1.82, 32.1], [1.07, 0.28, 32.12], [5.42, 8.76, 30.68], [3.24, 1.06, 30.63], [1.01, 0.3, 29.24], [5.38, 1.85, 29.04], [3.08, 0.84, 27.67], [5.42, 8.7, 27.67], [3.24, 3.35, 40.88], [1.05, 4.9, 40.88], [5.41, 4.12, 39.48], [1.06, 2.58, 39.43], [1.06, 4.89, 37.98], [3.24, 3.35, 37.97], [1.06, 2.58, 36.53], [5.41, 4.12, 36.52], [3.24, 3.35, 35.07], [1.06, 4.89, 35.07], [5.41, 4.12, 33.59], [1.06, 2.58, 33.59], [1.04, 4.89, 32.13], [3.24, 3.34, 32.12], [1.06, 2.62, 30.65], [5.41, 4.11, 30.58], [3.23, 3.36, 29.15], [1.05, 4.88, 29.11], [5.93, 4.71, 26.79], [1.02, 2.55, 27.67], [5.42, 6.43, 40.88], [3.23, 7.98, 40.88], [1.06, 7.2, 39.48], [3.23, 5.66, 39.43], [3.23, 7.97, 37.98], [5.41, 6.43, 37.97], [3.24, 5.66, 36.53], [1.06, 7.2, 36.52], [5.41, 6.43, 35.07], [3.24, 7.97, 35.07], [1.06, 7.2, 33.59], [3.24, 5.66, 33.59], [3.23, 7.97, 32.14], [5.41, 6.42, 32.11], [3.22, 5.62, 30.69], [1.06, 7.18, 30.64], [5.46, 6.43, 29.15], [3.27, 7.96, 29.29], [1.17, 7.35, 27.64], [3.29, 5.7, 27.79]], "largest_force_eV_per_A": 0.052}, "notes_on_the_results": {"warnings": ["Ag₂MoO₄'s bare levels, and so the dipole, are those of its partly filled plane, and may be far from a real surface's. So may the line-up, where the crystals hardly bond.", "The joined cell has rearranged, moving an atom of O in Ag₂MoO₄ by 1.8 Å, and another search could end elsewhere.", "The crystals have begun to react or mix, and the values include that. These atoms have lost at least half of their shortest bonds to their own crystal, and are bonded to the other: 1 Ag of Ag₂MoO₄ (from O to Pd)."]}, "run_times": ["structure search with the learned potential PET-MAD and D3 (144 atoms): 460 s on 16 vCPUs (Intel Xeon).", "r²SCAN+rVV10 potentials and edges of a bulk crystal in our DFT code (14 atoms): 8 s on 16 vCPUs (Intel Xeon).", "HSE06 band edges of a bulk crystal in our DFT code (14 atoms): 13 s on 16 vCPUs (AMD EPYC).", "r²SCAN+rVV10 relaxation of a slab in our DFT code, 7 runs (60 to 144 atoms): 31 to 794 s each on 16 vCPUs (AMD EPYC, Intel Xeon).", "r²SCAN+rVV10 single point of a slab in our DFT code, 3 runs (144 atoms): 392 to 475 s each on 60 vCPUs (AMD EPYC, Intel Xeon).", "r²SCAN+rVV10 single point of a slab in our DFT code, 4 runs (60 to 84 atoms): 77 to 94 s each on 16 vCPUs (AMD EPYC, Intel Xeon)."]}